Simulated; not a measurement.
{"property": "nucleation of a metal on a surface: a small cluster, flat against heaped", "metal": "Pd", "atoms": 6, "substrate": "Ta(110)", "series": ["Pd clusters on Ta(110), by the number of atoms", "Clusters of 6 atoms on Ta(110), by the metal", "Clusters of 6 Pd atoms, by the substrate"], "slab": "The slab was cut from the bulk crystal, and its lowest 48 atoms are held. Its cell has 96 atoms.", "method": "Plane-wave PAW DFT, with a dipole correction, a 3×3 k-mesh and 0.15 eV of Gaussian smearing, from which the energies are extrapolated to none. r²SCAN+rVV10 (cutoff 450 eV) chose the structures. RPBE (420 eV) and PBEsol (420 eV) relaxed those again wherever they give a value, with no wider search. Each of these has its own lattice constant. In the DFT code each final energy had a search for lower electronic states with collinear spins, which doesn't try every magnetic order. There is no spin–orbit, zero-point or thermal term, and no vibrations were calculated. The free atom is in each method's lowest state, which needn't be the real atom's.", "search": "The learned potentials PET-MAD-S v1.6.0 and PET-OMat-S v1.0.0 (with D3) relaxed 216 random, grown and altered starts, and any that split or came within 4.3 Å of its periodic image was dropped. r²SCAN+rVV10 at 450 eV on a 2×2 k-mesh shifted off Γ began to relax 15 of their low structures, and went on with 6, of which 3 had the full settings. A potential also chose some of the relaxations' steps, but every structure here ends on DFT's own forces (at most 0.06 eV/Å, or 0.08 in the other relaxed methods).", "definitions": "A cluster is heaped if an atom sits on top of others, or stands over 1.2 Å above one and clearly further from the slab, so an upright one counts. Any other is called flat, and can be tilted, puckered or even three-dimensional. Either may be a saddle. One under which a bond of the slab has parted counts apart, as reacted. Reactions, alloying and defects weren't searched for. But for their difference, the energies are of the lower of flat and heaped, and a positive binding is a gain.", "known_errors": "This method missed our own marks against measurements. In r²SCAN+rVV10, dimers' binding on metals had a median error of 47% (0.09 eV; always guessing the measured median gives 34%), too strong in 6 of 14, with the right sign in 10 of 11 changes over 0.1 eV. Lone atoms' binding, nearly all on metals, had a median error of 26% (0.53 eV; always guessing the measured median gives 15%), too strong in 21 of 26, with the right sign in 48 of 62 changes over 0.1 eV. Whether the flat cluster of six is the lower gave the observed wetting in 50 of 59 pairs, and wrongly said 'wets' in 9 and 'does not wet' in 0, while guessing that metals alone are wetted gets 50. No nitride, silica or passivated face was among these. A search of twice the effort from another seed, on 25 random pairs of this sort, ended over 0.1 eV lower for 8 of 129 structures and as much higher for 1 (by at most 1.2 eV, or 11% of that one's binding against free atoms). It found 6 forms that the first hadn't, and missed 3. With a denser mesh (and a metal one layer thicker) or a wider sheet, the binding per atom of 12 clusters of four against free atoms moved by at most 0.09 eV (2%). Heaped less flat moved by at most 0.11 eV (10% of its mean size), but for one case whose new search missed the lowest heap, by 2.0 eV.", "doubts": ["Bulk Pd is magnetic in r²SCAN+rVV10 and RPBE, which the real metal isn't."], "energies_eV": {"heaped less flat, for the whole cluster (positive if flat is lower)": {"r²SCAN+rVV10": 2.29, "RPBE": 2.06, "PBEsol": 2.18}, "binding per atom, against lone adatoms": {"r²SCAN+rVV10": 0.0, "RPBE": -0.09, "PBEsol": 0.03}, "binding of the last atom, against a lone adatom": {"r²SCAN+rVV10": -0.26, "RPBE": -0.49, "PBEsol": -0.21}, "energy per atom over the bulk metal": {"r²SCAN+rVV10": -1.02, "RPBE": -1.19, "PBEsol": -0.96}, "binding per atom, against free atoms": {"r²SCAN+rVV10": 5.46, "RPBE": 4.28, "PBEsol": 5.4}, "binding against two clusters, of 4 and 2 atoms": {"r²SCAN+rVV10": -0.19, "RPBE": -0.43, "PBEsol": -0.13}, "binding against two clusters, of 3 and 3 atoms": {"r²SCAN+rVV10": -0.17, "RPBE": -0.41, "PBEsol": -0.11}}, "agreement_on_the_sign": {"heaped less flat, for the whole cluster (positive if flat is lower)": "all 3 methods agree", "binding per atom, against lone adatoms": "too close to tell, as a value is within 0.04 eV of zero"}, "structures_in_r²SCAN+rVV10": {"surface_cell_ang": [[11.41, -8.07], [7.61, 10.76]], "flat": {"shape": "planar", "raised_atoms": 0, "distances_between_neighbours_ang": [2.87, 2.87, 2.87, 2.87, 2.92, 2.93, 2.93], "each_atom's_nearest_in_the_slab_ang": ["Ta 2.57, Ta 2.59", "Ta 2.58, Ta 2.58, Ta 2.94", "Ta 2.60, Ta 2.60", "Ta 2.60, Ta 2.60", "Ta 2.57, Ta 2.59", "Ta 2.58, Ta 2.58, Ta 2.94"], "heights_over_the_clean_slab's_highest_atom_but_H_ang": [1.97, 1.97, 2.01, 2.01, 1.97, 1.97], "largest_move_of_a_slab_atom_but_H_ang": 0.13, "bader_charge_e": -3.95, "atoms'_Hirshfeld_moments_muB": [0.0, 0.0, 0.0, 0.0, 0.0, 0.0], "moment_of_the_cell_muB": 0.0, "work_function_eV": 4.54, "binding_within_the_cluster_lifted_off_and_frozen_eV": 8.08, "binding_of_that_frozen_cluster_to_the_slab_eV": 24.71, "distance_to_its_periodic_image_ang": 7.2, "atoms_from_its_middle_ang": ["Pd 0.56 2.75 -0.01", "Pd 2.37 -2.70 -0.01", "Pd 1.47 0.02 0.03", "Pd -1.47 -0.02 0.03", "Pd -0.56 -2.75 -0.01", "Pd -2.37 2.70 -0.01"], "nearest_slab_atoms_ang": ["Ta 1.48 4.14 -1.97", "Ta -1.49 -4.14 -1.97", "Ta 1.36 -4.10 -1.93", "Ta -3.36 1.26 -1.91", "Ta 3.36 -1.26 -1.91", "Ta -1.37 4.10 -1.94", "Ta 0.48 -1.36 -1.94", "Ta -0.49 1.36 -1.94", "Ta -2.42 -1.45 -1.93", "Ta 2.41 1.45 -1.93", "Ta 4.25 -3.98 -1.88", "Ta -4.25 3.98 -1.88"]}, "heaped": {"shape": "three-dimensional", "raised_atoms": 1, "distances_between_neighbours_ang": [2.61, 2.62, 2.76, 2.76, 2.85, 2.89, 2.89, 2.89, 2.89], "each_atom's_nearest_in_the_slab_ang": ["Ta 2.53, Ta 2.61, Ta 2.90", "Ta 2.57, Ta 2.58, Ta 2.89", "Ta 2.61, Ta 2.62, Ta 2.95", "Ta 2.58, Ta 2.59, Ta 2.86", "Ta 2.52, Ta 2.61", "Ta 3.63"], "heights_over_the_clean_slab's_highest_atom_but_H_ang": [1.91, 1.96, 2.06, 2.0, 1.91, 3.73], "largest_move_of_a_slab_atom_but_H_ang": 0.2, "bader_charge_e": -3.46, "atoms'_Hirshfeld_moments_muB": [0.0, 0.0, 0.0, 0.0, 0.0, 0.0], "moment_of_the_cell_muB": 0.0, "work_function_eV": 4.59, "binding_within_the_cluster_lifted_off_and_frozen_eV": 9.98, "binding_of_that_frozen_cluster_to_the_slab_eV": 20.51, "distance_to_its_periodic_image_ang": 7.5, "atoms_from_its_middle_ang": ["Pd 0.64 2.18 -0.35", "Pd 2.28 -3.31 -0.30", "Pd 1.33 -0.59 -0.20", "Pd -2.23 1.92 -0.26", "Pd -1.54 -0.88 -0.35", "Pd -0.47 0.67 1.47"], "nearest_slab_atoms_ang": ["Ta -2.50 -2.16 -2.30", "Ta 1.52 3.53 -2.31", "Ta 3.36 -1.93 -2.18", "Ta 1.38 -4.77 -2.23", "Ta -3.37 0.61 -2.17", "Ta -1.38 3.43 -2.18", "Ta -0.49 0.68 -2.16", "Ta 2.40 0.76 -2.17", "Ta 0.43 -2.08 -2.16", "Ta 4.24 -4.64 -2.16", "Ta -4.27 3.32 -2.15"]}}, "lone_adatom": {"binding_against_the_free_atom_eV": {"r²SCAN+rVV10": 5.46, "RPBE": 4.37, "PBEsol": 5.37}, "in_r²SCAN+rVV10": {"each_atom's_nearest_in_the_slab_ang": ["Ta 2.56, Ta 2.56, Ta 2.93, Ta 2.94"], "heights_over_the_clean_slab's_highest_atom_but_H_ang": [1.9], "largest_move_of_a_slab_atom_but_H_ang": 0.08, "bader_charge_e": -0.8, "atoms'_Hirshfeld_moments_muB": [0.0], "moment_of_the_cell_muB": 0.0, "work_function_eV": 4.85}}, "free_atom's_unpaired_electrons": {"r²SCAN+rVV10": 0.0, "RPBE": 0.0, "PBEsol": 0.0}, "bulk_metal_cohesive_energy_eV": {"r²SCAN+rVV10": 4.44, "RPBE": 3.09, "PBEsol": 4.44}, "clean_slab_in_r²SCAN+rVV10": {"work_function_eV": 4.99}, "other_runs": "Those of the lone adatom, the clean slab and the other references are in this pair's record of two atoms, and each smaller cluster's in its own.", "run_times": ["search for a cluster's structures on the learned potential PET-MAD-S v1.6.0 (102 atoms): 459 s on 8 vCPUs (AMD EPYC).", "search for a cluster's structures on the learned potential PET-OMat-S v1.0.0 (102 atoms): 426 s on 8 vCPUs (AMD EPYC).", "r²SCAN+rVV10 points of a first look at a cluster (first steps chosen on PET-MAD-S v1.6.0, corrected to them), in the DFT code, 9 runs (102 atoms): 469 to 1,231 s each on 8 vCPUs (AMD EPYC, AMD EPYC 9755, Intel Xeon).", "r²SCAN+rVV10 points of a first look at a cluster (first steps chosen on PET-OMat-S v1.0.0, corrected to them), in the DFT code, 6 runs (102 atoms): 378 to 989 s each on 8 vCPUs (AMD EPYC, Intel Xeon).", "r²SCAN+rVV10 points that relax a cluster (first steps chosen on PET-MAD-S v1.6.0, corrected to them), in the DFT code, 3 runs (102 atoms): 388 to 919 s each on 8 vCPUs (AMD EPYC, AMD EPYC 9755).", "r²SCAN+rVV10 points that relax a cluster (first steps chosen on PET-OMat-S v1.0.0, corrected to them), in the DFT code (102 atoms): 1,097 s on 8 vCPUs (AMD EPYC 9755).", "r²SCAN+rVV10 points that relax a cluster, with the search for lower states (first steps chosen on PET-MAD-S v1.6.0, corrected to them), in the DFT code, 2 runs (102 atoms): 1,144 to 2,366 s each on 32 vCPUs (AMD EPYC 9755, Intel Xeon).", "r²SCAN+rVV10 points that relax a cluster, with the search for lower states (first steps chosen on PET-OMat-S v1.0.0, corrected to them), in the DFT code (102 atoms): 1,709 s on 32 vCPUs (Intel Xeon).", "RPBE points that relax a cluster, with the search for lower states (first steps chosen on PET-MAD-S v1.6.0, corrected to them), in the DFT code, 2 runs (102 atoms): 1,329 to 2,301 s each on 32 vCPUs (AMD EPYC 9755, Intel Xeon).", "PBEsol points that relax a cluster, with the search for lower states (first steps chosen on PET-MAD-S v1.6.0, corrected to them), in the DFT code, 2 runs (102 atoms): 673 to 875 s each on 32 vCPUs (AMD EPYC 9755, Intel Xeon).", "r²SCAN+rVV10 single points of a cluster lifted off its slab, with the search for lower states, in the DFT code, 2 runs (6 atoms): 416 to 432 s each on 8 vCPUs (AMD EPYC 9755)."]}